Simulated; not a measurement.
{"reaction": "Pt(CH3)3Cp + SiH2Cl2 → Pt(CH3)2CpCl + SiH2ClCH3", "what": "Exchange of ligands in the gas: CH3 on Pt changes places with Cl on the Si of SiH2Cl2.", "abbreviations": {"Cp": "cyclopentadienyl, C5H5"}, "about": "One reaction of two uncharged molecules in the gas. The first is a precursor for atomic layer or chemical vapour deposition, a fragment of one or the product of its earlier exchanges, and the other a co-reactant, etchant, by-product or radical that it may meet. Such reactions run where doses overlap, and are only analogues of those on a surface. The reaction was listed by rule, so the same pair may react faster in another way, and its molecules may never have been made. Each is taken as a monomer, though some, such as BH3 and many of Al's, dimerise. Formulas show which atoms are joined, and no multiple bonds.", "method": {"program": "PySCF 2.15.1, in Gaussian basis sets with density fitting. Elements beyond Kr have scalar-relativistic core potentials, and lighter ones no relativity.", "search": "The learned potential OrbMol-v2 searched each molecule's shapes, conformers and spins. It sought the path from random guesses with the bonds half made, and by drawing the free molecules together, and followed each saddle down on both sides. Isomers of one complex are taken to interconvert freely.", "structures": "The lowest few forms of each molecule and the lowest path's saddles were relaxed in ωB97X-D3(BJ), in def2-TZVP with def2-SVP on C and H. So were that path's intermediates, and the reactants' complex and the deepest one where the potential binds them by over 34 kJ/mol, in one whole spin. That functional also gave the harmonic vibrations (by finite differences), the dipoles, the Mayer bond orders and the Hirshfeld charges, whose free atoms are spherical, spin-restricted Hartree–Fock ones.", "energies": "Single points on those structures in def2-TZVPD, with no counterpoise correction. ωB97M-V is the main method, and each molecule has the spin that is lowest in it. Open shells are unrestricted, and so is a singlet saddle, pair's complex or molecule with a partly filled d shell, where ωB97X-D3(BJ) finds that lower. Those states were tested for stability only in that functional, from which the others start. The d⁰ molecules of Cr, Ru and Os were tested too, unless a doubt says otherwise, but are taken as open shells only where all four functionals prefer that by 8 kJ/mol or more, since exact exchange favours it. Other singlet molecules are restricted and untested. r²SCAN has no exact exchange, and usually puts barriers too low. Spin–orbit coupling is left out, but for the levels of free O, OH and halogen atoms, which are from separate first-order PBE0 runs in our DFT code.", "thermal_terms": "Ideal gases at 1 bar, of rigid rotors with unscaled harmonic vibrations, each in one conformer. The entropy of modes under about 100 cm⁻¹ is damped by Grimme's formula. All the methods share these terms.", "rates": "Transition-state theory from the free reactants over each saddle, with Eckart's tunnelling. That is in series with their meeting, as hard spheres 5 Å across, and with the products' parting, by detailed balance with such a meeting (or for a single product, with its falling apart at kT/h). They're forward rates, in the limit of high pressure, with any complex in a steady state. An error of 10 kJ/mol changes one eightfold at 300 °C. The shared entropies' error can be tenfold too, and isn't in the spread."}, "known_errors": ["Against measurements on small molecules, ωB97M-V missed three of our five marks. Its reaction enthalpies are off by 7 kJ/mol on average (8%) in 27 cases with no transition metal, which passed, and by 20 (24%) in 14 with one, which missed. Its 16 rates of abstraction are off threefold on average, which passed. Its 12 other rates are off twentyfold, and their changes between like cases by 106%, which missed. The worst are its only two of transition metals: Ti(NMe2)4 with NH3 is ten million times too slow, for no known reason, and Fe(CO)4 with H2, which changes spin, 20,000 times too fast. Its 20 activation energies are off by 7 kJ/mol (42%), which missed. In that order CCSD(T), which lacks that Ti case, is off by 6%, 16%, elevenfold, eightfold and 21%. Four more cases have no calculated rate. Nearly all the rates are of silanes and germanes, and none is of Mo, W, Ru, Rh or Ir, nor of an exchange between centres, a silylation, an addition to an oxo or a transfer of O.", "In 47 random cases with a rate, most of them small, a separate search from other random starts gave one over ten times higher in 1 (2%), by 300,000 times, and over ten times lower in 2.", "DFT refines only the potential's lowest saddle for a stage, unless that fails. "], "molecules": {"Pt(CH3)3Cp": {"spin": "singlet", "reacting_bonds": ["Pt–C 2.05 Å, order 0.94"], "charges_e": ["Pt +0.49"], "dipole_D": 1.34, "symmetry_number": 1}, "SiH2Cl2": {"spin": "singlet", "reacting_bonds": ["Si–Cl 2.04 Å, order 1.18"], "charges_e": ["Si +0.35"], "dipole_D": 1.23, "symmetry_number": 2}, "Pt(CH3)2CpCl": {"spin": "singlet", "reacting_bonds": ["Pt–Cl 2.31 Å, order 0.82"], "charges_e": ["Pt +0.49"], "dipole_D": 5.12, "symmetry_number": 1}, "SiH2ClCH3": {"spin": "singlet", "reacting_bonds": ["Si–C 1.86 Å, order 1.13"], "charges_e": ["Si +0.35"], "dipole_D": 1.95, "symmetry_number": 1}}, "reaction_enthalpy_at_298_K_kJ_mol": {"ωB97M-V": 16.9, "PW6B95-D3(BJ)": 14.2, "PBE0-D3(BJ)": 14.5, "r²SCAN-D4": 14.8, "range": "2.7 kJ/mol, 18% of their mean size", "signs": "agree"}, "of_which_zero_point_kJ_mol": -0.2, "reaction_entropy_at_298_K_J_mol_K": -6.6, "ωB97M-V_reaction_free_energy_at_1_bar_kJ_mol": {"100 °C": 19.0, "200 °C": 19.2, "300 °C": 19.3, "400 °C": 19.4}, "paths": [{"whole_spin": "singlet", "tries": 200, "path": "The lowest found. A lower one may exist.", "stages": [{"imaginary_mode_cm-1": "110i", "enthalpy_over_the_free_reactants_at_298_K_kJ_mol": {"ωB97M-V": 165.3, "PW6B95-D3(BJ)": 158.5, "PBE0-D3(BJ)": 162.9, "r²SCAN-D4": 162.6, "range": "6.8 kJ/mol, 4% of their mean size", "signs": "agree"}, "of_which_zero_point_kJ_mol": 3.4, "entropy_at_298_K_J_mol_K": -194.8, "parting": ["Pt–C 2.60 Å, order 0.22", "Si–Cl 2.46 Å, order 0.55"], "forming": ["Pt–Cl 3.07 Å, order 0.30", "Si–C 1.89 Å, order 1.01"], "charge_on_the_first_reactants_atoms_e": 0.58, "structure_Å": "Pt 0.00 0.00 0.00; C 1.25 1.59 0.28; H 1.54 2.01 -0.69; H 0.70 2.35 0.85; H 2.15 1.28 0.83; C 1.40 -0.56 -1.39; H 1.38 0.13 -2.25; H 1.09 -1.56 -1.74; H 2.40 -0.59 -0.95; C -1.52 1.62 -1.37; H -1.43 2.28 -2.24; H -1.46 2.26 -0.48; H -0.60 0.98 -1.56; C -1.58 -1.70 1.06; H -2.44 -2.15 0.57; C -1.60 -0.41 1.78; H -2.49 0.20 1.94; C -0.32 -0.14 2.24; H 0.00 0.72 2.83; C 0.58 -1.14 1.63; H 1.63 -1.26 1.87; C -0.29 -2.17 1.04; H 0.06 -3.07 0.54; Cl -4.32 2.42 -0.85; Si -3.15 0.67 -1.48; H -3.57 -0.16 -0.33; H -3.78 0.52 -2.80; Cl -1.82 -1.30 -2.11"}]}], "rates": {"°C": [100, 200, 300, 400], "log10_rate_constant_cm3_per_molecule_and_s": {"ωB97M-V": [-39.7, -34.7, -31.3, -29.0], "PW6B95-D3(BJ)": [-38.8, -33.9, -30.7, -28.4], "PBE0-D3(BJ)": [-39.4, -34.4, -31.1, -28.8], "r²SCAN-D4": [-39.4, -34.4, -31.1, -28.7], "range": [0.9, 0.8, 0.6, 0.6]}, "ωB97M-V_log10_chance_per_collision": [-30.2, -25.1, -21.8, -19.5], "ωB97M-V_limited_at_300_°C_by": "a saddle", "ωB97M-V_tunnelling_factor_at_the_highest_saddle": [1.0, 1.0, 1.0, 1.0]}, "doubts": ["Some of these results are doubtful; see the notes after them."], "notes_on_the_results": {"doubts": ["On the potential the singlet saddle's descent towards the reactants stops in a strained form, about 157 kJ/mol over them. The way between the two wasn't sought, so the barrier may be higher."]}, "run_times": ["search over shapes, conformers and spins, with the learned potential OrbMol-v2, 4 runs (5 to 23 atoms): 13 to 211 s each on 4 vCPUs (AMD EPYC, Intel Xeon).", "ωB97X-D3(BJ) relaxations and vibrations, and single points in four functionals, in PySCF, 2 runs (20 to 23 atoms): 1,538 to 1,738 s each on 8 vCPUs (AMD EPYC).", "ωB97X-D3(BJ) relaxations and vibrations, and single points in four functionals, in PySCF, 2 runs (5 to 8 atoms): 65 to 66 s each on 4 vCPUs (AMD EPYC).", "search for a reaction's path, with the learned potential OrbMol-v2, 2 runs (28 atoms): 2,695 to 3,147 s each on 16 vCPUs (AMD EPYC).", "ωB97X-D3(BJ) saddle search and vibrations, and single points in four functionals, in PySCF (28 atoms): 3,525 s on 16 vCPUs (AMD EPYC)."]}